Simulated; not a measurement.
{"material": "P6₃/mmc Ru(0001) on P6₃/mmc GaS(0001)", "family": "metals on semiconductors and insulators", "design": {"substrate": "GaS", "film": "Ru", "fit": 1}, "method": "One abrupt interface between two stoichiometric slabs in vacuum, at 0 K, with the film strained to the substrate. Indices are on the axes of each space group's standard setting. Each crystal was relaxed beforehand in r²SCAN+rVV10 in VASP. The learned potential PET-MAD ranked its faces and endings, and with D3 chose the arrangement, and but for magnetic metals and some other magnets set the film's thinning and inner displacements and each slab's far face, which DFT holds as they are. r²SCAN+rVV10 in our DFT code (PAW, 480 eV, dipole correction) relaxed up to 6 Å on each side of the interface, and the same atoms of each slab alone, for up to three pairs of endings. The values are those of the pair with the highest work of separation less the cost of its two cuts, which is the potential's less what the bare slabs gain in DFT. Band edges are those of the unstrained bulk crystals in HSE06, plus any spin–orbit shift from r²SCAN in VASP, lined up by the atoms' potentials in each slab's middle, and followed to the interface along any field there.", "check_against_measurements": {"summary": "The barriers were compared with published measurements on 249 pairs, whatever face was measured and with a pair's two barriers related by its measured gap, and were 0.45 eV off for electrons and 0.53 for holes (root mean square), with the largest misses on wide gaps. Their differences between two substrates under one metal beat predicting none, though for electrons only narrowly without the gaps of over 5 eV, but those between two metals on one substrate didn't: they were 0.44 eV off against 0.38, though 70% of those measured at 0.2 eV or more had the right sign. The works were compared with those of 62 pairs, mostly from liquid drops on ceramics or glass and then raised by 28% (the median by which the solid metals' calculated surface energies exceed their liquids' measured surface tensions), and were 0.76 J/m² too high on average, most of all on nitrides, SiC and diamond, and their differences were worse than predicting none (1.04 against 0.54 J/m²). The dipole is unchecked. Where two metals' barriers were calculated to differ by 0.65 eV or more, the measured difference was typically a third of that, so a ranking of metals is the calculation's, and may not hold in real contacts. The 25 electron barriers that were calculated at 0.6 eV or less, with 1.5 eV or more for holes, were 0.5 eV too low on average. About a fifth of the library was added after this comparison: most of its magnets, ordered alloys and semimetals, every crystal of over 24 atoms, and those with Pr, Nd or a noble gas. Eleven electron barriers with those metals, seven of them Cr's, were then 0.77 eV off, or 0.43 without Cr on BN, which was 2.2 eV too low. Three more were stopped unfinished.", "properties": {"electron barrier": {"bar": "missed, with an error in a change of substrate of 0.63 eV, against a bar of 0.40 and 1.31 for predicting no change", "least_change_taken_as_resolved": "0.65 eV"}, "hole barrier": {"bar": "missed, with an error in a change of substrate of 0.80 eV, against a bar of 0.40 and 1.71 for predicting no change", "least_change_taken_as_resolved": "0.8 eV"}}, "failed": {"a barrier's change between two metals on one substrate": "an error of 0.44 eV, against a bar of 0.40 and 0.38 for predicting no change", "work of separation": "an error in a change of 1.04 J/m², against a bar of 0.45 and 0.54 for predicting no change"}}, "known_limit": "Against measurements of liquid metals on crystals with a gap, this method's works of separation did worse than predicting no change. They are those of ideal, clean faces, and can be many times the measured ones, above all on diamond, SiC and nitrides.", "warnings": ["Nothing tests how far the two crystals would react in time, or whether this interface could be grown. Other faces, endings or oxygen contents can give very different values."], "substrate": {"formula": "GaS", "space_group": "P6_3/mmc", "lattice_lengths_A": [3.578, 3.578, 15.471], "face": "(0001)", "cells_in_the_ending": 1, "outer_planes_before_relaxing": "S, Ga at 1.1 Å", "on_the_relaxed_bare_face": "each element's outermost atom lies at a depth of 0.0 Å for S and 1.1 Å for Ga", "hse06_gap_eV": 2.28, "r2scan_rvv10_gap_without_spin_orbit_coupling_eV": 1.82, "spin_orbit_coupling_included": true, "bare_ionisation_energy_eV": 6.06, "bare_electron_affinity_eV": 3.79}, "film": {"formula": "Ru", "space_group": "P6_3/mmc", "lattice_lengths_A": [2.699, 2.699, 4.267], "face": "(0001)", "cells_in_the_ending": 1, "outer_planes_before_relaxing": "Ru, Ru at 2.1 Å", "note": "The lattice lengths are the unstrained crystal's, and the bare levels the strained film's.", "bare_work_function_eV": 5.13}, "fit": "7 cells of Ru(0001) on 4 of GaS(0001), with [1-540] along [11-20], in 44.4 Å² and 90 atoms; the film is strained by +0.2% and +0.2% in the plane and +0.1% along its normal", "values": {"electron_barrier_eV": 0.68, "hole_barrier_eV": 1.59, "work_of_separation_J_per_m2": 1.07, "shortest_distance_across_A": 2.39, "interface_dipole_eV": 0.67}, "standard_errors": {}, "definitions": {"electron_barrier_eV": "The substrate's conduction edge less the Fermi level.", "hole_barrier_eV": "The Fermi level less the substrate's valence edge.", "work_of_separation_J_per_m2": "The energy to part the interface into two relaxed slabs, with the film still strained.", "shortest_distance_across_A": "The shortest distance between an atom of the substrate and one of the film.", "interface_dipole_eV": "How far joining raises the film's levels against the substrate's, from where a common vacuum level puts them."}, "search": ["the learned potential PET-MAD, with D3's dispersion, relaxed 32 placings, and has a work of separation of 1.27 J/m² for this one", "GaS ends, before relaxing and in one cell of its face, in S, Ga at 1.1 Å", "Ru ends, before relaxing and in one cell of its face, in Ru, Ru at 2.1 Å"], "other_endings": [], "bonding": "shortest distance across 2.39 Å (Ru–S, the film's atom first); contacts within 1.17 times their covalent radii and 0.7 Å of both atoms' shortest: Ru–S 13.5 per nm² at 2.39–2.57 Å", "structure": {"cell_A": [[7.157, 0.0, 0.0], [-3.578, 6.198, 0.0], [0.0, 0.0, 46.08]], "symbols": "S Ga Ga S S Ga Ga S S Ga Ga S S Ga Ga S S Ga Ga S S Ga Ga S S Ga Ga S S Ga Ga S S Ga Ga S S Ga Ga S S Ga Ga S S Ga Ga S Ru Ru Ru Ru Ru Ru Ru Ru Ru Ru Ru Ru Ru Ru Ru Ru Ru Ru Ru Ru Ru Ru Ru Ru Ru Ru Ru Ru Ru Ru Ru Ru Ru Ru Ru Ru Ru Ru Ru Ru Ru Ru", "substrate_atoms": 48, "positions_from_the_learned_potential_A": [[0.0, 2.07, 6.57], [1.79, 1.04, 7.65], [1.79, 1.03, 10.09], [0.0, 2.07, 11.17], [1.79, 1.03, 14.32], [0.0, 2.07, 15.4], [0.0, 2.07, 17.83], [1.79, 1.03, 18.91], [0.0, 2.07, 22.06], [1.8, 1.03, 23.13], [1.86, 0.99, 25.62], [0.08, 2.11, 26.66], [-1.79, 5.17, 6.57], [-0.0, 4.13, 7.65], [0.0, 4.13, 10.09], [-1.79, 5.16, 11.17], [0.0, 4.13, 14.32], [-1.79, 5.16, 15.4], [-1.79, 5.16, 17.83], [0.0, 4.13, 18.91], [-1.79, 5.16, 22.06], [0.0, 4.13, 23.09], [0.02, 4.13, 25.5], [-1.81, 5.05, 26.65], [3.58, 2.07, 6.57], [5.37, 1.04, 7.65], [5.37, 1.03, 10.09], [3.58, 2.07, 11.17], [5.37, 1.03, 14.32], [3.58, 2.07, 15.4], [3.58, 2.07, 17.83], [5.37, 1.03, 18.91], [3.58, 2.07, 22.06], [5.37, 1.04, 23.12], [5.35, 1.11, 25.62], [3.57, 2.07, 26.94], [1.79, 5.17, 6.57], [3.58, 4.13, 7.65], [3.58, 4.13, 10.09], [1.79, 5.16, 11.17], [3.58, 4.13, 14.32], [1.79, 5.16, 15.4], [1.79, 5.16, 17.83], [3.58, 4.13, 18.91], [1.79, 5.16, 22.06], [3.56, 4.13, 23.13], [3.5, 4.08, 25.62], [1.71, 5.23, 26.68], [1.42, 3.87, 39.51], [0.91, 5.34, 37.46], [1.42, 3.87, 35.31], [0.9, 5.34, 33.2], [1.41, 3.86, 31.04], [0.94, 5.33, 28.98], [-0.63, 5.64, 39.51], [2.44, 0.92, 37.46], [-0.63, 5.64, 35.31], [2.44, 0.91, 33.2], [-0.62, 5.62, 31.04], [2.45, 0.92, 29.02], [-1.14, 2.98, 39.51], [-1.65, 4.46, 37.46], [-1.14, 2.98, 35.31], [-1.65, 4.45, 33.2], [-1.13, 2.99, 31.03], [-1.66, 4.49, 28.97], [0.91, 1.21, 39.51], [0.39, 2.69, 37.46], [0.91, 1.21, 35.31], [0.39, 2.69, 33.2], [0.91, 1.21, 31.06], [0.38, 2.65, 28.97], [3.97, 4.75, 39.51], [7.04, 0.03, 37.46], [3.97, 4.75, 35.31], [7.04, 0.03, 33.2], [3.98, 4.75, 31.05], [7.04, 0.03, 29.05], [3.46, 2.1, 39.51], [2.95, 3.57, 37.46], [3.46, 2.1, 35.31], [2.95, 3.57, 33.2], [3.47, 2.1, 31.05], [2.95, 3.56, 29.01], [5.51, 0.33, 39.51], [5.0, 1.8, 37.46], [5.51, 0.32, 35.31], [5.0, 1.8, 33.2], [5.51, 0.32, 31.06], [4.98, 1.8, 29.0]], "relaxed_positions_A": [[0.0, 2.07, 6.57], [1.79, 1.04, 7.65], [1.79, 1.03, 10.09], [0.0, 2.07, 11.17], [1.79, 1.03, 14.32], [0.0, 2.07, 15.4], [0.0, 2.07, 17.83], [1.79, 1.03, 18.91], [0.0, 2.07, 22.06], [1.79, 1.03, 23.15], [1.85, 1.01, 25.61], [0.06, 2.11, 26.68], [-1.79, 5.17, 6.57], [-0.0, 4.13, 7.65], [0.0, 4.13, 10.09], [-1.79, 5.16, 11.17], [0.0, 4.13, 14.32], [-1.79, 5.16, 15.4], [-1.79, 5.16, 17.83], [0.0, 4.13, 18.91], [-1.79, 5.16, 22.06], [0.0, 4.13, 23.09], [-0.01, 4.14, 25.5], [-1.81, 5.07, 26.68], [3.58, 2.07, 6.57], [5.37, 1.04, 7.65], [5.37, 1.03, 10.09], [3.58, 2.07, 11.17], [5.37, 1.03, 14.32], [3.58, 2.07, 15.4], [3.58, 2.07, 17.83], [5.37, 1.03, 18.91], [3.58, 2.07, 22.06], [5.37, 1.04, 23.15], [5.32, 1.12, 25.61], [3.55, 2.08, 27.01], [1.79, 5.17, 6.57], [3.58, 4.13, 7.65], [3.58, 4.13, 10.09], [1.79, 5.16, 11.17], [3.58, 4.13, 14.32], [1.79, 5.16, 15.4], [1.79, 5.16, 17.83], [3.58, 4.13, 18.91], [1.79, 5.16, 22.06], [3.57, 4.13, 23.14], [3.5, 4.08, 25.61], [1.69, 5.23, 26.7], [1.44, 3.86, 39.53], [0.92, 5.34, 37.48], [1.43, 3.86, 35.33], [0.93, 5.33, 33.19], [1.43, 3.85, 31.06], [0.97, 5.34, 29.0], [-0.61, 5.63, 39.53], [2.46, 0.91, 37.48], [-0.61, 5.63, 35.33], [2.46, 0.91, 33.19], [-0.59, 5.63, 31.06], [2.49, 0.92, 29.03], [-1.12, 2.98, 39.53], [-1.63, 4.45, 37.48], [-1.12, 2.97, 35.33], [-1.63, 4.45, 33.19], [-1.12, 2.98, 31.06], [-1.64, 4.49, 29.0], [0.93, 1.2, 39.53], [0.41, 2.68, 37.48], [0.92, 1.2, 35.33], [0.41, 2.68, 33.19], [0.93, 1.19, 31.07], [0.41, 2.64, 29.0], [3.99, 4.75, 39.53], [7.06, 0.02, 37.48], [3.99, 4.74, 35.33], [7.06, 0.02, 33.2], [3.99, 4.75, 31.07], [7.06, 0.03, 29.06], [3.48, 2.09, 39.53], [2.97, 3.57, 37.48], [3.48, 2.09, 35.33], [2.97, 3.57, 33.19], [3.48, 2.09, 31.06], [2.97, 3.54, 29.03], [5.53, 0.32, 39.53], [5.01, 1.8, 37.48], [5.52, 0.32, 35.33], [5.02, 1.8, 33.19], [5.54, 0.32, 31.07], [5.0, 1.81, 29.03]], "largest_force_eV_per_A": 0.054}, "run_times": ["structure search with the learned potential PET-MAD and D3 (90 atoms): 70 s on 16 vCPUs (Intel Xeon).", "r²SCAN+rVV10 potentials and edges of a bulk crystal in our DFT code (8 atoms): 5 s on 16 vCPUs (AMD EPYC).", "HSE06 band edges of a bulk crystal in our DFT code (8 atoms): 5 s on 16 vCPUs (AMD EPYC).", "r²SCAN+rVV10 relaxation of a slab in our DFT code, 3 runs (42 to 90 atoms): 33 to 356 s each on 16 vCPUs (AMD EPYC, Intel Xeon).", "r²SCAN+rVV10 single point of a slab in our DFT code, 3 runs (42 to 90 atoms): 58 to 200 s each on 16 vCPUs (AMD EPYC)."]}